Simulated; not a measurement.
{"formula": "NaGaMo2O8", "space_group": "C2/c", "property": "Bader charges", "method": {"name": "r²SCAN, with Bader's analysis of the density", "program": "our DFT code", "known_error": "In our tests on over 100 crystals, our DFT code's and VASP's mean charges of an element differed by 0.01 e in the median, and by about 0.3 e at most, in perchlorates, where our DFT code's match a calculation with all the electrons."}, "notes": ["Sites are numbered by element in the order of the structure's list, and are given only where an element's atoms differ by 0.05 e or more.", "A Bader charge is not an oxidation state: in a salt it's usually smaller, and in an alloy it also counts how the atoms share the space.", "Our own script averages the atoms' charges, and gives any maximum of the density on a bond between two like atoms of a non-metal or metalloid to those atoms.", "The remaining notes are on the crystal's structure and ground state.", "In a wide-gap oxide of Ti, V, Nb, Ta, Mo or W, the gap in r²SCAN is typically 0 to 15% below the measured edge of absorption, by our tests."], "structure": {"cell": {"a": 9.796, "b": 5.224, "c": 13.549, "beta": 90.92}, "sites": [["Na", "4e", 0, 0.0775, 0.25], ["Ga", "4a", 0, 0, 0], ["Mo", "8f", 0.1776, 0.462, 0.6174], ["O", "8f", 0.0765, 0.1739, 0.6163], ["O", "8f", 0.1031, 0.3145, 0.036], ["O", "8f", 0.15, 0.1057, 0.4172], ["O", "8f", 0.1731, 0.4038, 0.2332]], "relaxed_in": "r²SCAN", "starting_structure": "a guess, made by putting other elements into another crystal's structure, and relaxing or resizing it with learned potentials"}, "values": {"mean_charges_e": {"Na": 0.91, "Ga": 2.1, "Mo": 2.75, "O": -1.06}, "charges_of_unlike_sites_e": {"O1": -1.12, "O2": -1.05, "O3": -1.12, "O4": -0.96}, "mean_basin_volumes_Å3": {"Na": 9.0, "Ga": 6.8, "Mo": 10.9, "O": 16.7}}, "ground_state": {"method": "r²SCAN", "program": "our DFT code", "energy_above_hull_meV_per_atom": 1, "magnetic_order": "none"}, "run_times": {"this_property": ["Our DFT code, r²SCAN single point with Bader charges (24 atoms, 120 k-points): 17 s on 16 vCPUs (Intel Xeon)."]}}